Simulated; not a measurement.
{"formula": "NaBeF3", "space_group": "C2/c", "property": "Bader charges", "method": {"name": "r²SCAN, with Bader's analysis of the density", "program": "our DFT code", "known_error": "In our tests on over 100 crystals, our DFT code's and VASP's mean charges of an element differed by 0.01 e in the median, and by about 0.3 e at most, in perchlorates, where our DFT code's match a calculation with all the electrons."}, "notes": ["A Bader charge is not an oxidation state: in a salt it's usually smaller, and in an alloy it also counts how the atoms share the space.", "Our own script averages the atoms' charges, and gives any maximum of the density on a bond between two like atoms of a non-metal or metalloid to those atoms.", "The remaining notes are on the crystal's structure and ground state.", "The gap of a halide in r²SCAN is typically 25 to 35% too narrow, by our tests."], "structure": {"cell": {"a": 9.666, "b": 9.353, "c": 4.978, "beta": 100.91}, "sites": [["Na", "4e", 0, 0.098, 0.25], ["Na", "4e", 0, 0.6984, 0.25], ["Be", "8f", 0.2095, 0.4128, 0.2731], ["F", "8f", 0.1309, 0.0948, 0.6706], ["F", "8f", 0.1344, 0.2781, 0.1672], ["F", "8f", 0.1572, 0.4644, 0.5466]], "relaxed_in": "r²SCAN", "starting_structure": "a guess, made by putting other elements into another crystal's structure, and relaxing or resizing it with learned potentials"}, "values": {"mean_charges_e": {"Na": 0.91, "Be": 1.78, "F": -0.9}, "mean_basin_volumes_Å3": {"Na": 8.1, "Be": 1.3, "F": 15.3}}, "ground_state": {"method": "r²SCAN", "program": "our DFT code", "energy_above_hull_meV_per_atom": 0, "magnetic_order": "none"}, "run_times": {"this_property": ["Our DFT code, r²SCAN single point with Bader charges (20 atoms, 196 k-points): 12 s on 16 vCPUs (Intel Xeon)."]}}